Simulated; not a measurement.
{"series": "Paramagnetic pairs with B on a site of Ga in wurtzite GaN, at the charge +1", "what_changes": "its partner (a small v is a vacancy)", "about": "These values are gathered from the members' own records, and the series may have further members that aren't given here. A pair of members is compared in the methods that have both. The methods disagree on it if two put it in opposite orders, each by more than any stated margin, and it's otherwise too close to tell if one is within that margin. Signs are counted likewise. A percentage is null where the mean size is within the margin. Agreement between methods doesn't show that they're right.", "quantities": [{"quantity": "the principal hyperfine coupling of ⁶⁹Ga, for the shell and along the axis where it's largest in HSE06, in MHz", "methods_and_checks": ["These are calculated by DFT in VASP, in HSE06, a dielectric-dependent PBE0, r²SCAN and PBEsol, all at HSE06's static structure, with no spin–orbit coupling. Even in the hybrids, a small isotropic part can be off by tens of per cent or more for that reason, as each record's tests on radicals show. Each cell has one k-point. For the same spin density a coupling goes as 1/S. Against measured couplings, HSE06's median error in size was 7% for nuclei other than transition-metal guests' own, which passed our check, and 39% for those, which missed it: d³ and d⁵ ions were too small, and the d⁷ and d⁸ ions of Co, Ni and Cu too large."], "members": [{"member": "Al_Ga, S = 1/2", "HSE06": -98.5, "DD-PBE0": -95.2, "r²SCAN": -101.0, "PBEsol": -80.4}, {"member": "As_N, S = 1/2", "HSE06": -44.7, "DD-PBE0": -43.0, "r²SCAN": -44.3, "PBEsol": -30.8}, {"member": "B_Ga, S = 1/2", "HSE06": -98.3, "DD-PBE0": -94.2, "r²SCAN": -103.0, "PBEsol": -85.7}, {"member": "Be_i, S = 1/2", "note": "never the lowest charge", "HSE06": 332.0, "DD-PBE0": 347.0, "r²SCAN": 390.0, "PBEsol": 396.0}, {"member": "F_N, S = 1/2", "note": "never the lowest charge", "HSE06": 2446.0, "DD-PBE0": 2365.0, "r²SCAN": 2472.0, "PBEsol": 1975.0}, {"member": "Fe_Ga, S = 3", "note": "another state is lower", "HSE06": -16.8, "DD-PBE0": -16.2, "r²SCAN": -17.1, "PBEsol": -13.8}, {"member": "In_Ga, S = 1/2", "HSE06": -100.0, "DD-PBE0": -96.6, "r²SCAN": -102.0, "PBEsol": -80.4}, {"member": "Mn_Ga, S = 3/2", "HSE06": 30.2, "DD-PBE0": 30.2, "r²SCAN": 33.3, "PBEsol": 34.4}, {"member": "N_i, S = 1", "HSE06": 77.2, "DD-PBE0": 80.7, "r²SCAN": 88.3, "PBEsol": 95.9}, {"member": "P_N, S = 1/2", "note": "never the lowest charge", "HSE06": -45.1, "DD-PBE0": -43.0, "r²SCAN": -44.8, "PBEsol": -29.3}, {"member": "Sc_Ga, S = 1/2", "HSE06": -104.0, "DD-PBE0": -102.0, "r²SCAN": -108.0, "PBEsol": -86.5}], "agreement": {"margin": 1.0, "all methods": {"on_each_member's_sign": {"agree": 11, "disagree": 0}, "on_each_pair's_order": {"agree": 50, "disagree": 1, "too_close_to_tell": 4}}, "DD-PBE0 against HSE06": {"on_each_member's_sign": {"agree": 11, "disagree": 0}, "on_each_pair's_order": {"agree": 53, "disagree": 0, "too_close_to_tell": 2}, "mean_difference": -4.12, "mean_absolute_difference_as_percent_of_the_mean_size": 3.4, "mean_absolute_difference_in_changes_between_members_as_percent_of_their_mean_size": 3.3}, "r²SCAN against HSE06": {"on_each_member's_sign": {"agree": 11, "disagree": 0}, "on_each_pair's_order": {"agree": 51, "disagree": 0, "too_close_to_tell": 4}, "mean_difference": 7.76, "mean_absolute_difference_as_percent_of_the_mean_size": 3.3, "mean_absolute_difference_in_changes_between_members_as_percent_of_their_mean_size": 3.2}, "PBEsol against HSE06": {"on_each_member's_sign": {"agree": 11, "disagree": 0}, "on_each_pair's_order": {"agree": 50, "disagree": 1, "too_close_to_tell": 4}, "mean_difference": -25.8, "mean_absolute_difference_as_percent_of_the_mean_size": 19.4, "mean_absolute_difference_in_changes_between_members_as_percent_of_their_mean_size": 18.3}}}, {"quantity": "the principal hyperfine coupling of ¹⁴N, for the shell and along the axis where it's largest in HSE06, in MHz", "methods_and_checks": ["These are calculated by DFT in VASP, in HSE06, a dielectric-dependent PBE0, r²SCAN and PBEsol, all at HSE06's static structure, with no spin–orbit coupling. Even in the hybrids, a small isotropic part can be off by tens of per cent or more for that reason, as each record's tests on radicals show. Each cell has one k-point. For the same spin density a coupling goes as 1/S. Against measured couplings, HSE06's median error in size was 7% for nuclei other than transition-metal guests' own, which passed our check, and 39% for those, which missed it: d³ and d⁵ ions were too small, and the d⁷ and d⁸ ions of Co, Ni and Cu too large."], "members": [{"member": "Al_Ga, S = 1/2", "HSE06": 103.0, "DD-PBE0": 98.9, "r²SCAN": 123.0, "PBEsol": 72.0}, {"member": "As_N, S = 1/2", "HSE06": 20.9, "DD-PBE0": 20.1, "r²SCAN": 22.9, "PBEsol": 16.7}, {"member": "B_Ga, S = 1/2", "HSE06": 111.0, "DD-PBE0": 106.0, "r²SCAN": 134.0, "PBEsol": 86.0}, {"member": "Be_i, S = 1/2", "note": "never the lowest charge", "HSE06": 22.2, "DD-PBE0": 22.1, "r²SCAN": 26.0, "PBEsol": 21.7}, {"member": "F_N, S = 1/2", "note": "never the lowest charge", "HSE06": 46.0, "DD-PBE0": 45.6, "r²SCAN": 47.8, "PBEsol": 41.2}, {"member": "Fe_Ga, S = 3", "note": "another state is lower", "HSE06": 17.8, "DD-PBE0": 17.1, "r²SCAN": 21.3, "PBEsol": 12.8}, {"member": "In_Ga, S = 1/2", "HSE06": 107.0, "DD-PBE0": 102.0, "r²SCAN": 127.0, "PBEsol": 74.4}, {"member": "Mn_Ga, S = 3/2", "HSE06": -9.12, "DD-PBE0": -7.58, "r²SCAN": -5.73, "PBEsol": -4.77}, {"member": "N_i, S = 1", "HSE06": 45.6, "DD-PBE0": 42.7, "PBEsol": 34.8}, {"member": "P_N, S = 1/2", "note": "never the lowest charge", "HSE06": 20.8, "DD-PBE0": 19.6, "r²SCAN": 21.6, "PBEsol": 15.2}, {"member": "Sc_Ga, S = 1/2", "HSE06": 107.0, "DD-PBE0": 103.0, "r²SCAN": 128.0, "PBEsol": 77.2}]}]}